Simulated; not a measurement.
{"series": "Thermal ALD on Ti₅Si₃(0001) from TiCl4", "what_changes": "the co-reactant", "about": "These values are gathered from the members' own records, and the series may have further members that aren't given here. A pair of members is compared in the methods that have both. The methods disagree on it if two put it in opposite orders, each by more than any stated margin, and it's otherwise too close to tell if one is within that margin. Signs are counted likewise. A percentage is null where the mean size is within the margin. Agreement between methods doesn't show that they're right.", "quantities": [{"quantity": "the lowest temperature at which the film grows, limited or not, in K", "methods_and_checks": ["Our own mean-field simulations of thermal ALD on one face of the film, every 25 °C from 50 to 650 °C, with rate constants from plane-wave DFT: rev-vdW-DF2's structures and vibrations, and each functional's single points. Doses are 10 Pa of the precursor for 2 s and 100 Pa of each co-reactant for 10 s. optB88-vdW is close kin to rev-vdW-DF2, and RPBE has no dispersion, which can give a molecule a false barrier to landing. The model has only the film's own surface and buries free carbon only where a quantity says so, so it can miss the decomposition that ends a real window. It assumes that by-products never return, so that an uphill cycle can run, that a dose of Si or B limits itself, and that just one layer of a compound film can react in a cycle, and mixes freely. It also assumes that H and a co-reactant's own species don't crowd the precursor's, though in DFT's layers they do. Many windows rest on that, so a note gives rev-vdW-DF2's value with shared crowding where it differs. Each cycle has its own list of steps, whose choice can change a carbon-bearing precursor's growth hundreds of times, and decide whether there is any. A full layer can jam, since a step's products need their whole size in it, which can give a false lack of growth. Growth can be very sensitive to those sizes: making one residue 7% smaller cut one cycle's a hundredfold, and giving fragments that differ only in H their own sizes, in place of one, moved some onsets by over 200 K, in several functionals alike. Growth counts as the film's where it's near its composition, the precursor doesn't go on depositing with its residues, and no one foreign solid stays favoured, with over one atom a nm² of its foreign elements on the face, through all the doses (in unlimited growth, the precursor's) of the last cycle, or of most of the last ones where they swing. One usually is after some dose, so a real film may be impure. Growth doesn't count as self-limited where a longer dose of the precursor, or of a co-reactant with Al or Zn, was found to raise the deposit steeply, to several layers. All four functionals put every checked deposition from a halide, a carbonyl or RuO4 too far uphill, by about half of its enthalpy's mean size, so a lack of growth, or etching, may be false even where they agree. This model missed our pass mark against published processes (70% of each outcome right, and temperatures within 50 K, better than guessing their median and 75% in order). So did an earlier version, whose cases guided its changes. It ran at its own doses, on flat faces, and is fitted to no case, but wasn't built blind to any. Growth counted, self-limited or not, at any temperature that the paper tried, unless one foreign solid stayed favoured. The figures are rev-vdW-DF2's. Its new cases are too few for a pass. Of 6 processes that grew the metal, it grew it in 3, but all of those are just old cases with one more dose. In 6 that grew an oxide or a nitride, it grew no metal, but nothing else either. For 7 precursors, its temperatures of decomposition were a mean 219 K from the published ones (42% of the absolute temperature; +162 K with its sign), or 120 K (23%; +40 K) if their carbon can become graphite, against 85 K for guessing their median. Many of the published ones are only upper bounds, and one is disputed. On the old cases, which are no test of the changes, it grew the metal in 19 of the 24 that did (RPBE in 4, and rev-vdW-DF2 in 2 if every adsorbate crowds every other), and wrongly in 3 of the 11 that didn't. It was off by 78 K (16%; +58 K) in 18 lowest reported temperatures of growth, against 47 K for guessing, and by 267 K (50%; +255 K) in 8 of decomposition, or 126 K (24%; +37 K) with graphite, against 86 K. Temperatures outside 50 to 650 °C count as those ends, and without graphite 9 of the 15 precursors didn't decompose below 650 °C. Most of the processes that grew the metal burn the ligands of Ru, Rh or Ir, and none confirms the model's growth from a chloride, or of a silicide or an aluminide. The model also missed our pass mark on published processes for Co, Cu, Ni, Pt, W and four nitrides, with no silicide or aluminide among them. They were listed beforehand, but the model was then changed after runs on closely related cycles, and a few weren't calculated. In rev-vdW-DF2 it grew the metal in 13 of 15 that did (7 if every adsorbate crowds every other, and 4 in RPBE), though two of those were only a Cu precursor's own decomposition. The count stayed at 13 until more of nitrogen's steps were added, which made it 14, but that came after these results had been seen, so the gain is no test. It grew the metal in just 2 of 12 more that had been set aside as poorer tests. It grew a conducting nitride in 2 of 10 that did, and only from 450 °C. Of 28 that gave an oxide, another nitride or nothing, it wrongly grew the conductor in 11 (4 with that crowding), and nothing in 14. With O₂ or O₃ as the only co-reactant, all 12 processes of Co, Cu, Ni and W really gave oxides, but it gave the metal in 7. It was off by a mean 122 K (23% of the absolute temperature; +89 K with its sign) in 11 lowest reported temperatures of growth, most of all on the nitrides, against 79 K for guessing their median. In 11 temperatures of decomposition, many only bounds and none on Cu or Ni, it was off by 264 K (51%; +264 K), or 135 K (26%; +84 K) with graphite, against 66 K. Those figures count as 650 °C the 2 that didn't grow below that, and the 7 that didn't decompose (1 with graphite)."], "members": [{"member": "Si2Cl6 and then H2", "note": "None up to 923 K in rev-vdW-DF2, r²SCAN+rVV10, optB88-vdW and RPBE. In rev-vdW-DF2 at 325 to 400 °C a dose converts or removes nearly all of the main solid in the one layer within reach, so with a deeper reach it might go on."}, {"member": "Si2H6", "note": "None up to 923 K in rev-vdW-DF2, r²SCAN+rVV10, optB88-vdW and RPBE. TiCl3 leaves as fast as its vapour pressure in the model allows at 200 to 225 °C in r²SCAN+rVV10. That rate is an upper bound, and the pressure can be several powers of ten off, so any etching, onset or end of growth there is unsure. Up to 400 °C the film is etched as TiCl3 in only some functionals (325 to 400 °C in RPBE), so that may be their error."}, {"member": "Si3H8", "note": "None up to 923 K in rev-vdW-DF2, r²SCAN+rVV10, optB88-vdW and RPBE. TiCl3 leaves as fast as its vapour pressure in the model allows at 200 °C in r²SCAN+rVV10. That rate is an upper bound, and the pressure can be several powers of ten off, so any etching, onset or end of growth there is unsure. Up to 400 °C the film is etched as TiCl3 in only some functionals (325 to 400 °C in RPBE), so that may be their error."}, {"member": "SiCl4 and then H2", "note": "None up to 923 K in rev-vdW-DF2, r²SCAN+rVV10, optB88-vdW and RPBE. In r²SCAN+rVV10 it may lie at a temperature above 673 K whose equations couldn't be integrated. In rev-vdW-DF2 at 325 to 400 °C a dose converts or removes nearly all of the main solid in the one layer within reach, so with a deeper reach it might go on."}, {"member": "SiH2Cl2", "note": "None up to 923 K in rev-vdW-DF2, r²SCAN+rVV10, optB88-vdW and RPBE. In r²SCAN+rVV10 it may lie at a temperature above 673 K whose equations couldn't be integrated. In rev-vdW-DF2 at 250 to 400 °C a dose converts or removes nearly all of the main solid in the one layer within reach, so with a deeper reach it might go on."}, {"member": "SiH2I2", "note": "None up to 923 K in rev-vdW-DF2, r²SCAN+rVV10, optB88-vdW and RPBE. In r²SCAN+rVV10 and RPBE it may lie at a temperature above 673 K whose equations couldn't be integrated. TiCl3 leaves as fast as its vapour pressure in the model allows at 225 °C in optB88-vdW. That rate is an upper bound, and the pressure can be several powers of ten off, so any etching, onset or end of growth there is unsure. Up to 400 °C the film is etched as TiI4 (which is assumed to be as volatile as TiBr4) in only some functionals (250 to 300 and 350 to 400 °C in optB88-vdW; 200 to 300 °C in RPBE), so that may be their error. Up to 400 °C the film is etched as TiCl3 in only some functionals (325 to 400 °C in RPBE), so that may be their error."}, {"member": "SiH3CH3", "note": "None up to 923 K in rev-vdW-DF2, r²SCAN+rVV10, optB88-vdW and RPBE. TiCl3 leaves as fast as its vapour pressure in the model allows at 225 °C in optB88-vdW. That rate is an upper bound, and the pressure can be several powers of ten off, so any etching, onset or end of growth there is unsure. Up to 400 °C the film is etched as TiCl3 in only some functionals (275 °C in RPBE), so that may be their error. Near or below the simulated amounts of C*, DFT's layers rebuild the face or react, so their saturation is unsure, and a real face may go on reacting."}, {"member": "SiH3Cl", "note": "None up to 923 K in rev-vdW-DF2, r²SCAN+rVV10, optB88-vdW and RPBE. In r²SCAN+rVV10 and RPBE it may lie at a temperature above 673 K whose equations couldn't be integrated. TiCl3 leaves as fast as its vapour pressure in the model allows at 200 to 225 °C in r²SCAN+rVV10. That rate is an upper bound, and the pressure can be several powers of ten off, so any etching, onset or end of growth there is unsure. Up to 400 °C the film is etched as TiCl3 in only some functionals (325 to 400 °C in RPBE), so that may be their error."}, {"member": "SiH3N(CH3)2", "note": "None up to 923 K in rev-vdW-DF2, r²SCAN+rVV10, optB88-vdW and RPBE. TiCl3 leaves as fast as its vapour pressure in the model allows at 225 °C in optB88-vdW. That rate is an upper bound, and the pressure can be several powers of ten off, so any etching, onset or end of growth there is unsure. Up to 400 °C the film is etched as TiCl3 in only some functionals (350 to 400 °C in RPBE), so that may be their error."}, {"member": "SiH4", "note": "None up to 923 K in rev-vdW-DF2, r²SCAN+rVV10 and optB88-vdW. In r²SCAN+rVV10 it may lie at a temperature above 673 K whose equations couldn't be integrated. TiCl3 leaves as fast as its vapour pressure in the model allows at 225 °C in optB88-vdW. That rate is an upper bound, and the pressure can be several powers of ten off, so any etching, onset or end of growth there is unsure. Up to 400 °C the film is etched as TiCl3 in only some functionals (325 to 400 °C in RPBE), so that may be their error.", "RPBE": 473.0}, {"member": "SiH4 and then H2", "note": "None up to 923 K in rev-vdW-DF2, r²SCAN+rVV10 and optB88-vdW. In r²SCAN+rVV10 it may lie at a temperature above 673 K whose equations couldn't be integrated. TiCl3 leaves as fast as its vapour pressure in the model allows at 200 °C in rev-vdW-DF2; 225 °C in optB88-vdW. That rate is an upper bound, and the pressure can be several powers of ten off, so any etching, onset or end of growth there is unsure. Up to 400 °C the film is etched as TiCl3 in only some functionals (325 to 400 °C in RPBE), so that may be their error.", "RPBE": 473.0}, {"member": "SiHCl3 and then H2", "note": "None up to 923 K in rev-vdW-DF2, r²SCAN+rVV10, optB88-vdW and RPBE. In r²SCAN+rVV10 it may lie at a temperature above 673 K whose equations couldn't be integrated. In rev-vdW-DF2 at 275 to 400 °C a dose converts or removes nearly all of the main solid in the one layer within reach, so with a deeper reach it might go on."}]}, {"quantity": "the width of the film's window of self-limited growth up to 400 °C, in K (25 for each temperature in it)", "methods_and_checks": ["Our own mean-field simulations of thermal ALD on one face of the film, every 25 °C from 50 to 650 °C, with rate constants from plane-wave DFT: rev-vdW-DF2's structures and vibrations, and each functional's single points. Doses are 10 Pa of the precursor for 2 s and 100 Pa of each co-reactant for 10 s. optB88-vdW is close kin to rev-vdW-DF2, and RPBE has no dispersion, which can give a molecule a false barrier to landing. The model has only the film's own surface and buries free carbon only where a quantity says so, so it can miss the decomposition that ends a real window. It assumes that by-products never return, so that an uphill cycle can run, that a dose of Si or B limits itself, and that just one layer of a compound film can react in a cycle, and mixes freely. It also assumes that H and a co-reactant's own species don't crowd the precursor's, though in DFT's layers they do. Many windows rest on that, so a note gives rev-vdW-DF2's value with shared crowding where it differs. Each cycle has its own list of steps, whose choice can change a carbon-bearing precursor's growth hundreds of times, and decide whether there is any. A full layer can jam, since a step's products need their whole size in it, which can give a false lack of growth. Growth can be very sensitive to those sizes: making one residue 7% smaller cut one cycle's a hundredfold, and giving fragments that differ only in H their own sizes, in place of one, moved some onsets by over 200 K, in several functionals alike. Growth counts as the film's where it's near its composition, the precursor doesn't go on depositing with its residues, and no one foreign solid stays favoured, with over one atom a nm² of its foreign elements on the face, through all the doses (in unlimited growth, the precursor's) of the last cycle, or of most of the last ones where they swing. One usually is after some dose, so a real film may be impure. Growth doesn't count as self-limited where a longer dose of the precursor, or of a co-reactant with Al or Zn, was found to raise the deposit steeply, to several layers. All four functionals put every checked deposition from a halide, a carbonyl or RuO4 too far uphill, by about half of its enthalpy's mean size, so a lack of growth, or etching, may be false even where they agree. This model missed our pass mark against published processes (70% of each outcome right, and temperatures within 50 K, better than guessing their median and 75% in order). So did an earlier version, whose cases guided its changes. It ran at its own doses, on flat faces, and is fitted to no case, but wasn't built blind to any. Growth counted, self-limited or not, at any temperature that the paper tried, unless one foreign solid stayed favoured. The figures are rev-vdW-DF2's. Its new cases are too few for a pass. Of 6 processes that grew the metal, it grew it in 3, but all of those are just old cases with one more dose. In 6 that grew an oxide or a nitride, it grew no metal, but nothing else either. For 7 precursors, its temperatures of decomposition were a mean 219 K from the published ones (42% of the absolute temperature; +162 K with its sign), or 120 K (23%; +40 K) if their carbon can become graphite, against 85 K for guessing their median. Many of the published ones are only upper bounds, and one is disputed. On the old cases, which are no test of the changes, it grew the metal in 19 of the 24 that did (RPBE in 4, and rev-vdW-DF2 in 2 if every adsorbate crowds every other), and wrongly in 3 of the 11 that didn't. It was off by 78 K (16%; +58 K) in 18 lowest reported temperatures of growth, against 47 K for guessing, and by 267 K (50%; +255 K) in 8 of decomposition, or 126 K (24%; +37 K) with graphite, against 86 K. Temperatures outside 50 to 650 °C count as those ends, and without graphite 9 of the 15 precursors didn't decompose below 650 °C. Most of the processes that grew the metal burn the ligands of Ru, Rh or Ir, and none confirms the model's growth from a chloride, or of a silicide or an aluminide. The model also missed our pass mark on published processes for Co, Cu, Ni, Pt, W and four nitrides, with no silicide or aluminide among them. They were listed beforehand, but the model was then changed after runs on closely related cycles, and a few weren't calculated. In rev-vdW-DF2 it grew the metal in 13 of 15 that did (7 if every adsorbate crowds every other, and 4 in RPBE), though two of those were only a Cu precursor's own decomposition. The count stayed at 13 until more of nitrogen's steps were added, which made it 14, but that came after these results had been seen, so the gain is no test. It grew the metal in just 2 of 12 more that had been set aside as poorer tests. It grew a conducting nitride in 2 of 10 that did, and only from 450 °C. Of 28 that gave an oxide, another nitride or nothing, it wrongly grew the conductor in 11 (4 with that crowding), and nothing in 14. With O₂ or O₃ as the only co-reactant, all 12 processes of Co, Cu, Ni and W really gave oxides, but it gave the metal in 7. It was off by a mean 122 K (23% of the absolute temperature; +89 K with its sign) in 11 lowest reported temperatures of growth, most of all on the nitrides, against 79 K for guessing their median. In 11 temperatures of decomposition, many only bounds and none on Cu or Ni, it was off by 264 K (51%; +264 K), or 135 K (26%; +84 K) with graphite, against 66 K. Those figures count as 650 °C the 2 that didn't grow below that, and the 7 that didn't decompose (1 with graphite)."], "members": [{"member": "Si2Cl6 and then H2", "note": "In rev-vdW-DF2 at 325 to 400 °C a dose converts or removes nearly all of the main solid in the one layer within reach, so with a deeper reach it might go on.", "rev-vdW-DF2": 0.0, "r²SCAN+rVV10": 0.0, "optB88-vdW": 0.0, "RPBE": 0.0}, {"member": "Si2H6", "note": "TiCl3 leaves as fast as its vapour pressure in the model allows at 200 to 225 °C in r²SCAN+rVV10. That rate is an upper bound, and the pressure can be several powers of ten off, so any etching, onset or end of growth there is unsure. Up to 400 °C the film is etched as TiCl3 in only some functionals (325 to 400 °C in RPBE), so that may be their error.", "rev-vdW-DF2": 0.0, "r²SCAN+rVV10": 0.0, "optB88-vdW": 0.0, "RPBE": 0.0}, {"member": "Si3H8", "note": "TiCl3 leaves as fast as its vapour pressure in the model allows at 200 °C in r²SCAN+rVV10. That rate is an upper bound, and the pressure can be several powers of ten off, so any etching, onset or end of growth there is unsure. Up to 400 °C the film is etched as TiCl3 in only some functionals (325 to 400 °C in RPBE), so that may be their error.", "rev-vdW-DF2": 0.0, "r²SCAN+rVV10": 0.0, "optB88-vdW": 0.0, "RPBE": 0.0}, {"member": "SiCl4 and then H2", "note": "In rev-vdW-DF2 at 325 to 400 °C a dose converts or removes nearly all of the main solid in the one layer within reach, so with a deeper reach it might go on.", "rev-vdW-DF2": 0.0, "r²SCAN+rVV10": 0.0, "optB88-vdW": 0.0, "RPBE": 0.0}, {"member": "SiH2Cl2", "note": "In rev-vdW-DF2 at 250 to 400 °C a dose converts or removes nearly all of the main solid in the one layer within reach, so with a deeper reach it might go on.", "rev-vdW-DF2": 0.0, "r²SCAN+rVV10": 0.0, "optB88-vdW": 0.0, "RPBE": 0.0}, {"member": "SiH2I2", "note": "TiCl3 leaves as fast as its vapour pressure in the model allows at 225 °C in optB88-vdW. That rate is an upper bound, and the pressure can be several powers of ten off, so any etching, onset or end of growth there is unsure. Up to 400 °C the film is etched as TiI4 (which is assumed to be as volatile as TiBr4) in only some functionals (250 to 300 and 350 to 400 °C in optB88-vdW; 200 to 300 °C in RPBE), so that may be their error. Up to 400 °C the film is etched as TiCl3 in only some functionals (325 to 400 °C in RPBE), so that may be their error.", "rev-vdW-DF2": 0.0, "r²SCAN+rVV10": 0.0, "optB88-vdW": 0.0, "RPBE": 0.0}, {"member": "SiH3CH3", "note": "TiCl3 leaves as fast as its vapour pressure in the model allows at 225 °C in optB88-vdW. That rate is an upper bound, and the pressure can be several powers of ten off, so any etching, onset or end of growth there is unsure. Up to 400 °C the film is etched as TiCl3 in only some functionals (275 °C in RPBE), so that may be their error. Near or below the simulated amounts of C*, DFT's layers rebuild the face or react, so their saturation is unsure, and a real face may go on reacting.", "rev-vdW-DF2": 0.0, "r²SCAN+rVV10": 0.0, "optB88-vdW": 0.0, "RPBE": 0.0}, {"member": "SiH3Cl", "note": "TiCl3 leaves as fast as its vapour pressure in the model allows at 200 to 225 °C in r²SCAN+rVV10. That rate is an upper bound, and the pressure can be several powers of ten off, so any etching, onset or end of growth there is unsure. Up to 400 °C the film is etched as TiCl3 in only some functionals (325 to 400 °C in RPBE), so that may be their error.", "rev-vdW-DF2": 0.0, "r²SCAN+rVV10": 0.0, "optB88-vdW": 0.0, "RPBE": 0.0}, {"member": "SiH3N(CH3)2", "note": "TiCl3 leaves as fast as its vapour pressure in the model allows at 225 °C in optB88-vdW. That rate is an upper bound, and the pressure can be several powers of ten off, so any etching, onset or end of growth there is unsure. Up to 400 °C the film is etched as TiCl3 in only some functionals (350 to 400 °C in RPBE), so that may be their error.", "rev-vdW-DF2": 0.0, "r²SCAN+rVV10": 0.0, "optB88-vdW": 0.0, "RPBE": 0.0}, {"member": "SiH4", "note": "TiCl3 leaves as fast as its vapour pressure in the model allows at 225 °C in optB88-vdW. That rate is an upper bound, and the pressure can be several powers of ten off, so any etching, onset or end of growth there is unsure. Up to 400 °C the film is etched as TiCl3 in only some functionals (325 to 400 °C in RPBE), so that may be their error.", "rev-vdW-DF2": 0.0, "r²SCAN+rVV10": 0.0, "optB88-vdW": 0.0}, {"member": "SiH4 and then H2", "note": "TiCl3 leaves as fast as its vapour pressure in the model allows at 200 °C in rev-vdW-DF2; 225 °C in optB88-vdW. That rate is an upper bound, and the pressure can be several powers of ten off, so any etching, onset or end of growth there is unsure. Up to 400 °C the film is etched as TiCl3 in only some functionals (325 to 400 °C in RPBE), so that may be their error.", "rev-vdW-DF2": 0.0, "r²SCAN+rVV10": 0.0, "optB88-vdW": 0.0}, {"member": "SiHCl3 and then H2", "note": "In rev-vdW-DF2 at 275 to 400 °C a dose converts or removes nearly all of the main solid in the one layer within reach, so with a deeper reach it might go on.", "rev-vdW-DF2": 0.0, "r²SCAN+rVV10": 0.0, "optB88-vdW": 0.0, "RPBE": 0.0}]}]}